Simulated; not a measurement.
{"property": "ideal strength in uniaxial strain", "host": "TiAl", "host_structure": "L1₀", "load": "uniaxial strain normal to (1 0 0)", "series": ["Ideal strengths of L1₀ TiAl", "The ideal strength of L1₀ crystals in uniaxial strain normal to (1 0 0)"], "definition": "The crystal is stretched along z, the normal to (1 0 0), with that plane's lattice held, as in a film on a rigid substrate. Its atoms relax, and its planes may slide. The x axis is along [0 1 0]. The ideal strength is the first peak of the true stress against the engineering strain, along a path that keeps the cell's periodicity and the symmetry that the load leaves. It is an upper bound for a crystal with no defects, and real ones usually fail far below it.", "method": "r²SCAN, PBEsol and RPBE each relaxed the crystal and followed its own path, in VASP 6.6.1 (a patched build), in a cell of 2 atoms with 4,500 k-points and Methfessel–Paxton smearing of 0.2 eV. All values are from plane waves to 600 eV and the PAW datasets Ti_sv_GW and Al. Stresses were corrected for the basis's Pulay stress. An optimiser of ours relaxed whatever the load's symmetry leaves free, until what was left should change the stress by about 1% or 0.02 GPa, though a point, even the peak, can be some 6% high where the crystal is about to give way. A fall of under 2% or 0.12 GPa isn't counted as a peak. The peak is the highest calculated point, so its strain can be off by half a step, and its stress can be about 2% low. The runs had no spin. r²SCAN's path was tested near its highest stress, and further back if it was unstable there. The test took the phonons by finite displacements (Phonopy), at the 16 wavevectors of a supercell of 32 atoms with 108 k-points, and long waves in every direction from the elastic constants under that stress. It misses instabilities at other wavevectors, and any that has healed by that strain. Wavevectors are in the conventional cell's reciprocal vectors. There is no spin–orbit coupling, zero-point motion or temperature.", "known_errors": "Values of this sort haven't been checked against measurements. In a sample of cases, a finer k-mesh with less smearing moved most peaks by under 1%, but several metals' by up to 7%. Where a curve pauses, the mesh can also decide whether that pause counts as the first peak, and so change the value severalfold. Single points in a second code, our DFT code, on the same structures gave most peak stresses within 2%, and all over 1 GPa within 6%. A metal's first slope is less certain than its peak. ", "doubts": ["Some of these results are doubtful; see the notes after them."], "peak_stress_GPa": {"r2SCAN": 24.9, "PBEsol": 24.4, "RPBE": 21.3}, "agreement": "The methods span 3.6 GPa, or 15% of their mean size.", "strain_at_the_peak_percent": {"r2SCAN": 27.0, "PBEsol": 27.0, "RPBE": 27.0}, "how_the_path_ends": {"r2SCAN, PBEsol and RPBE": "The stress passes through a smooth peak."}, "earlier_instability": "In r²SCAN the path becomes unstable at about 20.4% strain and 24.0 GPa, which is 96% of its highest stress, by a soft phonon at q = (0.5, 0.5, 0.5). Beyond that the crystal would leave this path. It may fail there, or turn into a less symmetric form that carries more, which wasn't followed.", "peak_stress_over_modulus_under_this_load_r2SCAN": 0.132, "unstrained_crystal": {"space_group": "P4/mmm (123)", "conventional_cell_to_which_the_indices_refer": {"r2SCAN": {"a_ang": 3.975, "c_ang": 4.062}, "PBEsol": {"a_ang": 3.955, "c_ang": 4.04}, "RPBE": {"a_ang": 4.024, "c_ang": 4.104}}, "modulus_under_this_load_from_the_elastic_constants_r2SCAN_GPa": 189, "the_same_from_a_parabola_through_the_path's_first_three_points_r2SCAN_GPa": 190, "structure_r2SCAN": {"cell_ang": [[-1.988, 0.0, 1.988], [1.988, 0.0, 1.988], [0.0, 4.062, 0.0]], "atoms_ang": ["Ti 0.000 0.000 0.000", "Al 0.000 2.031 1.988"]}}, "path_r2SCAN": {"columns": ["strain_percent", "stress_GPa", "energy_meV_per_atom", "volume_change_percent", "the_Ti–Ti_bond_that_stretches_most_ang"], "rows": ["0.0 | 0.0 | 0.0 | 0.0 | 2.811", "1.2 | 2.24 | 1.4 | 1.2 | 2.828", "3.0 | 5.45 | 8.4 | 3.0 | 2.853", "6.0 | 10.3 | 32.4 | 6.0 | 2.896", "9.0 | 14.5 | 69.9 | 9.0 | 2.94", "12.0 | 17.9 | 119.0 | 12.0 | 2.984", "15.0 | 20.7 | 177.3 | 15.0 | 3.029", "18.0 | 22.9 | 243.1 | 18.0 | 3.074", "21.0 | 24.2 | 314.2 | 21.0 | 3.12", "24.0 | 24.8 | 388.1 | 24.0 | 3.166", "27.0 | 24.9 | 463.1 | 27.0 | 3.213", "30.0 | 24.7 | 537.9 | 30.0 | 3.26", "33.0 | 24.1 | 611.4 | 33.0 | 3.307"]}, "tests_of_stability_r2SCAN": {"columns": ["strain_percent", "lowest_phonon", "stiffness_of_the_softest_long_wave_GPa"], "rows": ["12.0 | 2.45 THz at q = (0, 0.5, 0.5) | 14.4", "18.0 | 1.99 THz at q = (0.5, 0.5, 0.5) | 7.5", "21.0 | 1.00i THz at q = (0.5, 0.5, 0.5) | 4.3"]}, "path_PBEsol_strain_percent_and_stress_GPa": "0.0 0.0; 1.2 2.09; 3.0 5.14; 6.0 9.78; 9.0 13.8; 12.0 17.2; 15.0 19.9; 18.0 22.0; 21.0 23.3; 24.0 24.1; 27.0 24.4; 30.0 24.3; 33.0 24.0; 36.0 23.5", "path_RPBE_strain_percent_and_stress_GPa": "0.0 0.0; 1.2 1.97; 3.0 4.79; 6.0 9.04; 9.0 12.7; 12.0 15.6; 15.0 18.0; 18.0 19.7; 21.0 20.7; 24.0 21.2; 27.0 21.3; 30.0 21.2; 33.0 20.8", "at_the_highest_stress_r2SCAN": {"space_group": "Cmmm (65)", "stresses_xx_yy_zz_yz_xz_xy_GPa_tension_positive": [10.6, 11.6, 24.9, 0.0, 0.0, 0.0], "bonds_in_the_cell_with_their_lengths_unstrained_and_here_ang": ["2 Ti–Ti: 2.81 to 3.21", "2 Al–Al: 2.81 to 3.21", "4 Ti–Al: 2.84 to 3.24", "4 Ti–Al: 2.84 to 2.84"], "structure": {"cell_ang": [[-1.988, 0.0, 2.524], [1.988, 0.0, 2.524], [0.0, 4.062, 0.0]], "atoms_ang": ["Ti 0.000 0.000 0.000", "Al 0.000 2.031 2.524"]}}, "notes_on_the_results": {"doubts": ["At the highest stress, r²SCAN has a state with moments of up to 0.82 μB that is 43.9 meV an atom lower. On the same structure its stress is about 22.6 GPa, against 24.9 without spin."]}, "run_times": ["r²SCAN relaxation of the crystal, in VASP (2 atoms): 382 s on 16 vCPUs (AMD EPYC).", "r²SCAN relaxations along the path, in VASP (2 atoms): 836 s on 16 vCPUs (AMD EPYC).", "r²SCAN single point at the peak, and a trial of moments, in VASP (2 atoms): 265 s on 16 vCPUs (AMD EPYC).", "r²SCAN phonons and stiffness of the unstrained crystal, in VASP (32 atoms): 2,165 s on 32 vCPUs (AMD EPYC).", "r²SCAN phonons and stiffness of the strained crystal, in VASP, 3 runs (32 atoms): 3,228 to 4,035 s each on 32 vCPUs (AMD EPYC).", "PBEsol relaxation of the crystal, in VASP (2 atoms): 45 s on 16 vCPUs (AMD EPYC).", "PBEsol relaxations along the path, in VASP (2 atoms): 281 s on 16 vCPUs (AMD EPYC).", "RPBE relaxation of the crystal, in VASP (2 atoms): 51 s on 16 vCPUs (AMD EPYC).", "RPBE relaxations along the path, in VASP (2 atoms): 329 s on 16 vCPUs (AMD EPYC)."]}